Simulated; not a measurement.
{"formula": "KUSbO6", "space_group": "Ima2", "property": "Bader charges", "method": {"name": "r²SCAN, with Bader's analysis of the density", "program": "our DFT code", "known_error": "In our tests on over 100 crystals, our DFT code's and VASP's mean charges of an element differed by 0.01 e in the median, and by about 0.3 e at most, in perchlorates, where our DFT code's match a calculation with all the electrons."}, "notes": ["Sites are numbered by element in the order of the structure's list, and are given only where an element's atoms differ by 0.05 e or more.", "A Bader charge is not an oxidation state: in a salt it's usually smaller, and in an alloy it also counts how the atoms share the space.", "Our own script averages the atoms' charges, and gives any maximum of the density on a bond between two like atoms of a non-metal or metalloid to those atoms.", "The values leave out spin–orbit coupling.", "The remaining notes are on the crystal's structure and ground state.", "Where empty 5f levels set the gap, that in r²SCAN can be far narrower than a hybrid functional's, and we haven't tested it against measurement.", "With spin–orbit coupling a gap in r²SCAN is usually too narrow, so it needn't be nearer the real one than the gap without."], "structure": {"cell": {"a": 7.385, "b": 10.704, "c": 7.938}, "sites": [["K", "4b", 0.25, 0.1929, 0], ["U", "4b", 0.25, 0.7482, 0.1077], ["Sb", "4a", 0, 0, 0.3553], ["O", "4b", 0.25, 0.0661, 0.3489], ["O", "4b", 0.25, 0.6855, 0.358], ["O", "8c", 0.051, 0.6262, 0.0317], ["O", "8c", 0.0541, 0.6245, 0.676]], "relaxed_in": "r²SCAN", "starting_structure": "a guess, made by putting other elements into another crystal's structure, and relaxing or resizing it with learned potentials"}, "values": {"mean_charges_e": {"K": 0.9, "U": 3.05, "Sb": 3.11, "O": -1.18}, "charges_of_unlike_sites_e": {"O1": -1.3, "O2": -1.08, "O3": -1.17, "O4": -1.18}, "mean_basin_volumes_Å3": {"K": 21.4, "U": 14.3, "Sb": 9.0, "O": 16.1}}, "ground_state": {"method": "r²SCAN", "program": "our DFT code", "energy_above_hull_meV_per_atom": 12, "magnetic_order": "none"}, "notes_on_the_results": {"notes": ["The basins leave out 10% of the cell, where the density is under 0.001 electrons per bohr³."]}, "run_times": {"this_property": ["Our DFT code, r²SCAN single point with Bader charges (18 atoms, 5×5×5 k-mesh): 82 s on 4 vCPUs (Intel Xeon)."]}}